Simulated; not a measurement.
{"title": "Diffusion of S through orthorhombic MoN, as an interstitial", "series": ["Light impurities in orthorhombic MoN, between the sites", "S in conducting nitrides, between the sites"], "method": "Plane-wave PAW DFT in VASP 6.6.1, in a neutral periodic cell of the ideal crystal, of fixed size, with no spin–orbit coupling. The supercells have no spin, though PBEsol tested the guest's main structures for a moment. The learned potentials PET-OMat-S 1.0 and PET-MAD-S 1.6 proposed structures and shaped the optimiser's steps, and give none of the values. r²SCAN relaxed them with quicker settings: a coarse 2×2×2 k-mesh, a smearing of 0.2 eV, a cutoff of 400 eV, and softer PAW datasets, some with fewer semicore shells. Those also gave the guest's force constants, by central differences with the host held still. Its final energies are single points at 500 eV, with the recommended or harder datasets, on a 6×6×5 mesh in the coarse mesh's density (Harris's energy), extrapolated from a smearing of 0.1 eV to none. For those each structure was given any symmetry that it had within 0.1 Å, and stretched to those datasets' lattice, which was relaxed at 800 eV. r²SCAN+rVV10, PBEsol and RPBE gave single points at those structures on the coarse mesh, stretched to each one's own lattice (for r²SCAN+rVV10 only to first order, by the pressure), and take r²SCAN's correction for the mesh and its force constants. Each relaxed its own gases and elements.", "search": "Between them the potentials found 73 forms and tried 354 paths. r²SCAN's runs on those that could matter numbered 166 for single points, 12 for relaxations and 18 for searches for saddles. Each new saddle that converged was followed down to its ends. Twenty random cases were searched again, harder and from another seed but with the same potentials. They gave no path that was over 0.02 eV (1%) lower. The guest may push out a host atom that stays near, but the crystal has no other defect. In a real film, grain boundaries are often much faster than the lattice.", "definitions": "A migration barrier is the highest saddle of the lowest path found on which the guest can travel without end in those directions, over its lowest form. Directions are on the conventional cell's three axes. The diffusivity is a lone interstitial's, from harmonic transition-state theory for each hop found, summed over the crystal's network of them. It counts only the guest's own vibrations, and leaves out the host's, tunnelling, recrossing, expansion, melting and changes of phase. The theory fails where a barrier is under a few kT, and an error of 0.1 eV is 0.75 decades at 400 °C. The activation energy and D₀ are those of the tangent to ln D against 1/kT. The permeability is the interstitials' steady flux times a film's thickness, with 1 bar of each named gas on one side and no guest on the other. It assumes a dilute solution, surfaces in equilibrium with the gases, and that no compound of the guest forms, so under a reactive gas it's only a coefficient, to be scaled down to the guest's real activity. A relaxation volume is the defect's swelling of the crystal at a fixed shape: the rise in the cell's pressure times its volume, over the bulk modulus for an even scaling of the perfect crystal. A free crystal's can differ much where the crystal is anisotropic or its atoms shift under pressure, and a small one even in sign. The strain energy is roughly what the even swelling would release, and hasn't been taken off.", "known_errors": "We found no sound measurement for this sort of guest and host, so these values are unchecked. In tests, a still finer mesh moved barriers by up to 0.04 eV (3%) in eight cases, harder datasets at 600 eV by up to 0.01 eV (1%) in six, and a self-consistent density by as much in five. The fine mesh's own correction can be 0.2 eV (about 10%), so the path that the coarse one chose may not be quite the lowest. The cell's size wasn't tested. Relaxation volumes come from the coarse mesh, and were up to 12% off for five interstitials, and probably about 20% for copper's vacancy, though one doubtful test gave 50%. A hop that seemed to lie well under the highest had only one single point, which can miss its top.", "doubts": ["Some of these results are doubtful; see the notes after them."], "host": {"name": "orthorhombic MoN", "structure": "MnP type, a distortion of the NiAs stacking, as a model of the hexagonal δ phase, which is unstable at 0 K in r²SCAN", "space_group": "Pnma (62)", "r²SCAN lattice constants, Å": [5.625, 2.857, 5.024], "r²SCAN bulk modulus, under a uniform stretch with no relaxation, GPa": 370, "supercell": "96 sites, about 10 Å or more from their images", "formation energy, eV per atom": {"r²SCAN": -0.5, "r²SCAN+rVV10": -0.58, "PBEsol": -0.61, "RPBE": -0.23}, "r²SCAN mean Bader charges, e": {"Mo": 1.46, "N": -1.46}}, "traps": "In r²SCAN, the Mo vacancy binds this guest by 1.43 eV. That vacancy isn't a plain one: with the guest a host atom leaves its site. In r²SCAN, the N vacancy binds this guest by 4.33 eV. With vacancies in equilibrium, r²SCAN has at most about 10^-16 of the guests as interstitials at 400 °C. So a measured diffusivity would be that much lower, unless the guest moves faster with vacancies, which wasn't calculated. Such traps lower the effective diffusivity, but not the steady permeation by interstitials.", "values": {"migration barrier along [0 1 0], eV": {"static": {"r²SCAN": 4.55, "r²SCAN+rVV10": 4.54, "PBEsol": 4.6, "RPBE": 4.4}, "with zero-point energies": {"r²SCAN": 4.52, "r²SCAN+rVV10": 4.51, "PBEsol": 4.58, "RPBE": 4.37}}, "agreement": "r²SCAN, r²SCAN+rVV10, PBEsol and RPBE put the lowest static barrier from 4.40 to 4.60 eV, a spread of 4% of r²SCAN's value.", "directions": "At its barrier, travel along [0 1 0] is by separate channels or layers that run different ways, and one guest keeps to one of them. They meet 4.75 eV over the lowest form, in r²SCAN with the quicker settings. No way in all three dimensions was established.", "diffusivity in the fastest direction": {"direction, in r²SCAN at 400 °C": "along [0 1 0]", "log₁₀ D, with D in m²/s": {"100 °C": {"r²SCAN": -68.3, "r²SCAN+rVV10": -68.1, "PBEsol": -68.9, "RPBE": -66.1}, "400 °C": {"r²SCAN": -41.1, "r²SCAN+rVV10": -40.9, "PBEsol": -41.2, "RPBE": -39.7}, "800 °C": {"r²SCAN": -28.4, "r²SCAN+rVV10": -28.3, "PBEsol": -28.4, "RPBE": -27.5}}, "activation energy at 400 °C, eV": {"r²SCAN": 4.52, "r²SCAN+rVV10": 4.51, "PBEsol": 4.6, "RPBE": 4.39}, "log₁₀ D₀ at 400 °C, with D₀ in m²/s": {"r²SCAN": -7.2, "r²SCAN+rVV10": -7.1, "PBEsol": -6.8, "RPBE": -6.9}}, "log₁₀ of the permeability in the fastest direction, in atoms m⁻¹ s⁻¹": {"under S₂": {"100 °C": {"r²SCAN": -91.5, "r²SCAN+rVV10": -90.3, "PBEsol": -91.5, "RPBE": -91.0}, "400 °C": {"r²SCAN": -43.2, "r²SCAN+rVV10": -42.5, "PBEsol": -43.2, "RPBE": -42.9}, "800 °C": {"r²SCAN": -20.7, "r²SCAN+rVV10": -20.3, "PBEsol": -20.7, "RPBE": -20.6}}, "under H₂S and H₂": {"100 °C": {"r²SCAN": -99.4, "r²SCAN+rVV10": -98.2, "PBEsol": -101.4, "RPBE": -98.3}, "400 °C": {"r²SCAN": -46.5, "r²SCAN+rVV10": -45.9, "PBEsol": -47.6, "RPBE": -45.9}, "800 °C": {"r²SCAN": -21.9, "r²SCAN+rVV10": -21.5, "PBEsol": -22.6, "RPBE": -21.5}}}}, "the lowest form, in r²SCAN": {"form": "The guest is on a site of N, 0.03 Å from its centre. Site with no atom of its own within 0.7 Å: N (3.4 Å from the guest). An atom of N (2.7 Å from the guest) lies off the sites, or shares one. An atom of N (3.9 Å from the guest) lies off the sites, or shares one.", "guest's nearest atoms' distances, Å": {"Mo": [2.33, 2.35, 2.35, 2.36, 2.39, 2.39], "N": [2.74, 2.86, 2.89, 2.91, 2.97, 2.98, 2.99]}, "guest's Bader charge, e": -1.05, "guest's Bader volume, Å³": 13.9, "quanta of the guest's vibrations, meV": [50, 54, 56], "relaxation volume, Å³": 18.9, "strain energy of the fixed cell, eV": 0.43, "atoms around the guest (x y z from it, Å)": "Mo -1.37 -1.60 -1.00; Mo -1.41 1.57 -1.02; Mo -1.37 0.07 1.92; Mo 1.55 -1.59 -0.79; Mo 1.44 1.59 -1.05; Mo 1.50 -0.22 1.85; N 2.22 1.38 0.81; N -0.02 2.86 0.03; N -0.02 -2.89 0.06; N 0.15 -1.46 -2.50; N 0.05 -1.48 2.57; N 0.16 1.43 2.61; N 0.02 1.45 -2.62; N -2.65 1.43 0.81; N -2.66 -1.45 0.88; N 2.81 0.01 -1.67; N -2.80 -0.04 -1.70; N 2.98 -1.41 0.82; Mo -1.35 -0.08 -3.22"}, "path": {"about": "These hops can be repeated without end, with any steps between forms that differ by under 0.35 Å, which are taken to have no barrier and aren't listed. Energies here are r²SCAN's with the quicker settings, which can be 0.1 eV or more off, over form A, which is the lowest. A form with no energy wasn't fully relaxed in DFT, and its shape may be a learned potential's.", "forms": {"A": {"energy, eV": 0.0, "form": "The guest is on a site of N, 0.03 Å from its centre. Site with no atom of its own within 0.7 Å: N (3.4 Å from the guest). An atom of N (2.7 Å from the guest) lies off the sites, or shares one. An atom of N (3.9 Å from the guest) lies off the sites, or shares one.", "guest's nearest atoms' distances, Å": {"Mo": [2.33, 2.35, 2.35, 2.36, 2.39, 2.39], "N": [2.74, 2.86, 2.89, 2.91, 2.97, 2.98, 2.99]}}, "B": {"energy, eV": null, "form": "The guest is on a site of N, 0.08 Å from its centre. Site with no atom of its own within 0.7 Å: N (2.8 Å from the guest). An atom of N (2.9 Å from the guest) lies off the sites, or shares one. An atom of N (2.9 Å from the guest) lies off the sites, or shares one.", "guest's nearest atoms' distances, Å": {"Mo": [2.31, 2.31, 2.31, 2.31, 2.33, 2.33], "N": [2.85, 2.86, 2.87, 2.9, 2.92, 2.94, 2.96]}}, "C": {"energy, eV": null, "form": "The guest is on a site of N, 0.05 Å from its centre. Site with no atom of its own within 0.7 Å: N (2.8 Å from the guest). An atom of N (2.8 Å from the guest) lies off the sites, or shares one. An atom of N (3.3 Å from the guest) lies off the sites, or shares one.", "guest's nearest atoms' distances, Å": {"Mo": [2.3, 2.32, 2.33, 2.33, 2.33, 2.34], "N": [2.77, 2.9, 2.92, 2.94, 2.95, 2.99]}}, "D": {"energy, eV": null, "form": "The guest is on a site of N, 0.07 Å from its centre. An atom of N (3.1 Å from the guest) lies off the sites, or shares one.", "guest's nearest atoms' distances, Å": {"Mo": [2.31, 2.32, 2.32, 2.35, 2.36, 2.37], "N": [2.91, 2.94, 2.95, 2.96]}}, "E": {"energy, eV": null, "form": "The guest is on a site of N, 0.02 Å from its centre. Site with no atom of its own within 0.7 Å: N (2.9 Å from the guest). An atom of N (2.7 Å from the guest) lies off the sites, or shares one. An atom of N (3.4 Å from the guest) lies off the sites, or shares one.", "guest's nearest atoms' distances, Å": {"Mo": [2.32, 2.32, 2.33, 2.33, 2.33, 2.35], "N": [2.75, 2.88, 2.91, 2.92, 2.94, 2.94]}}, "F": {"energy, eV": 1.98, "form": "The guest is on a site of N, 0.08 Å from its centre. Site with no atom of its own within 0.7 Å: N (2.9 Å from the guest). An atom of N (2.6 Å from the guest) lies off the sites, or shares one. An atom of N (3.5 Å from the guest) lies off the sites, or shares one.", "guest's nearest atoms' distances, Å": {"Mo": [2.3, 2.32, 2.32, 2.35, 2.37, 2.39], "N": [2.55, 2.87, 2.88, 2.9, 2.92, 2.94]}}, "G": {"energy, eV": null, "form": "The guest is on a site of N, 0.28 Å from its centre. An atom of N (1.6 Å from the guest) lies off the sites, or shares one.", "guest's nearest atoms' distances, Å": {"N": [1.62]}}, "H": {"energy, eV": 4.03, "form": "The guest lies 0.79 Å from the nearest site, which is one of N. Site with no atom of its own within 0.7 Å: N (0.8 Å from the guest). An atom of N (1.6 Å from the guest) lies off the sites, or shares one.", "guest's nearest atoms' distances, Å": {"N": [1.57]}}, "I": {"energy, eV": 4.5, "form": "The guest lies 1.35 Å from the nearest site, which is one of N.", "guest's nearest atoms' distances, Å": {"N": [1.72, 2.12]}}}, "hops": [{"from": "A", "to": "B", "top, eV": null, "note": "No saddle was shown to join these forms. The path is a learned potential's or a straight one, which DFT checked only by single points."}, {"from": "B", "to": "C", "top, eV": null, "note": "No saddle was shown to join these forms. The path is a learned potential's or a straight one, which DFT checked only by single points."}, {"from": "C", "to": "D", "top, eV": null, "note": "No saddle was shown to join these forms. The path is a learned potential's or a straight one, which DFT checked only by single points."}, {"from": "D", "to": "E", "top, eV": null, "note": "No saddle was shown to join these forms. The path is a learned potential's or a straight one, which DFT checked only by single points."}, {"from": "F", "to": "G", "in which": "an atom of N moves 1.31 Å", "top, eV": 4.44}, {"from": "G", "to": "H", "in which": "an atom of N moves 0.69 Å, an atom of Mo moves 0.59 Å and the guest moves 0.56 Å", "top, eV": 4.56}, {"from": "H", "to": "I", "in which": "an atom of N moves 0.74 Å and the guest moves 0.67 Å", "top, eV": 4.5}, {"from": "I", "to": "H", "in which": "an atom of N moves 0.74 Å and the guest moves 0.67 Å", "top, eV": 4.5}, {"from": "H", "to": "H", "in which": "the guest moves 0.92 Å", "top, eV": 4.5}, {"from": "H", "to": "G", "in which": "an atom of N moves 0.69 Å, an atom of Mo moves 0.59 Å and the guest moves 0.56 Å", "top, eV": 4.56}, {"from": "G", "to": "F", "in which": "an atom of N moves 1.31 Å", "top, eV": 4.44}, {"from": "E", "to": "D", "top, eV": null, "note": "No saddle was shown to join these forms. The path is a learned potential's or a straight one, which DFT checked only by single points."}, {"from": "D", "to": "C", "top, eV": null, "note": "No saddle was shown to join these forms. The path is a learned potential's or a straight one, which DFT checked only by single points."}, {"from": "C", "to": "B", "top, eV": null, "note": "No saddle was shown to join these forms. The path is a learned potential's or a straight one, which DFT checked only by single points."}, {"from": "B", "to": "A", "top, eV": null, "note": "No saddle was shown to join these forms. The path is a learned potential's or a straight one, which DFT checked only by single points."}]}, "notes_on_the_results": {"doubts": ["The fixed cell holds 0.43 eV of strain with the lowest interstitial, and in a larger one its energy would probably be lower by half of that or more.", "The hop that limits travel along [0 1 0] has no final energy, so that barrier is rougher.", "So high a barrier has many rival paths, and may be too high."]}, "run_times": ["a perfect crystal, relaxed in r²SCAN in VASP, 3 runs (1 to 8 atoms): 80 to 1,858 s each on 32 vCPUs (AMD EPYC).", "a perfect crystal, relaxed in PBEsol in VASP, 2 runs (1 to 8 atoms): 40 to 996 s each on 32 vCPUs (AMD EPYC).", "a perfect crystal, relaxed in RPBE in VASP, 2 runs (1 to 8 atoms): 49 to 1,323 s each on 32 vCPUs (AMD EPYC).", "a perfect crystal, relaxed in r²SCAN+rVV10 in VASP, 2 runs (1 to 8 atoms): 50 to 1,572 s each on 32 vCPUs (AMD EPYC).", "a reference gas, relaxed in r²SCAN in VASP, with its vibrations, 4 runs (2 to 3 atoms): 197 to 384 s each on 16 vCPUs (AMD EPYC).", "a reference gas, relaxed in PBEsol in VASP, with its vibrations, 4 runs (2 to 3 atoms): 131 to 232 s each on 16 vCPUs (AMD EPYC).", "a reference gas, relaxed in RPBE in VASP, with its vibrations, 4 runs (2 to 3 atoms): 90 to 222 s each on 16 vCPUs (AMD EPYC, Intel Xeon).", "a reference gas, relaxed in r²SCAN+rVV10 in VASP, with its vibrations, 4 runs (2 to 3 atoms): 550 to 1,448 s each on 16 vCPUs (AMD EPYC, Intel Xeon).", "single points in r²SCAN and r²SCAN+rVV10 in VASP, with Bader charges by critic2, and r²SCAN's levels on the fine mesh, 6 runs (96 to 97 atoms): 3,830 to 7,119 s each on 32 vCPUs (AMD EPYC, Intel Xeon).", "a PBEsol single point in VASP, on the coarse mesh, 6 runs (96 to 97 atoms): 444 to 691 s each on 16 vCPUs (AMD EPYC, Intel Xeon).", "a RPBE single point in VASP, on the coarse mesh, 6 runs (96 to 97 atoms): 532 to 2,501 s each on 16 vCPUs (AMD EPYC, Intel Xeon).", "a search for forms and paths with the learned potential PET-OMat-S 1.0, which only proposes structures (97 atoms): 3,119 s on 8 vCPUs (AMD EPYC).", "a search for forms and paths with the learned potential PET-MAD-S 1.6, which only proposes structures (97 atoms): 4,288 s on 8 vCPUs (Intel Xeon).", "the choice of the next runs, with any further paths from the learned potential PET-OMat-S 1.0, 25 runs: 4 to 279 s each on 4 vCPUs (AMD EPYC, Intel Xeon).", "a r²SCAN single point in VASP, to screen a proposed structure, 166 runs (97 atoms): 324 to 3,237 s each on 16 vCPUs (AMD EPYC, Intel Xeon).", "a r²SCAN relaxation in VASP, with the guest's force constants, 12 runs (97 atoms): 1,327 to 3,652 s each on 32 vCPUs (AMD EPYC, Intel Xeon).", "a r²SCAN search for a saddle in VASP, with the guest's force constants and a descent to its ends, 14 runs (97 atoms): 1,260 to 9,516 s each on 32 vCPUs (AMD EPYC, Intel Xeon).", "a r²SCAN search for a saddle in VASP, from an elastic band, with the guest's force constants and a descent to its ends, 4 runs (97 atoms): 4,622 to 5,930 s each on 32 vCPUs (AMD EPYC, Intel Xeon).", "PBEsol single points in VASP, with and without spin, 2 runs (97 atoms): 1,209 to 1,773 s each on 16 vCPUs (AMD EPYC, Intel Xeon)."]}